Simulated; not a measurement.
{"series": "Pairs of N on a site of O with a defect on a site of O in bixbyite Sc2O3, at the charge -1", "what_changes": "the partner", "about": "These values are gathered from the members' own records, and the series may have further members that aren't given here. A pair of members is compared in the methods that have both. The methods disagree on it if two put it in opposite orders, each by more than any stated margin, and it's otherwise too close to tell if one is within that margin. Signs are counted likewise. A percentage is null where the mean size is within the margin. Agreement between methods doesn't show that they're right.", "quantities": [{"quantity": "the relaxation volume with the Fermi level tied to the valence band's edge, in Å³", "methods_and_checks": ["Plane-wave PAW DFT, from supercells' stresses, with each method on its own lattice. Against measurements, and as a share of their mean size, HSE06 missed the volumes of 12 dopants in Si, Ge, GaAs and diamond by 20% on average, the pressure shifts of 16 levels in Si, Ge, GaAs and InP by 19%, and the traceless dipoles of 6 defects in Si and diamond by 26%, with every clear sign right. Most of those levels' shifts are largely the band's own. No other host was checked, and so no oxide or nitride."], "members": [{"member": "F on a site of O", "HSE06": 6.9, "DD-r²SCAN": 6.6, "r²SCAN": 6.6}, {"member": "a vacancy of O", "HSE06": 3.3, "DD-r²SCAN": 3.3, "r²SCAN": 3.3}], "agreement": {"margin": 0.7, "all methods": {"on_each_member's_sign": {"agree": 2, "disagree": 0}, "on_each_pair's_order": {"agree": 1, "disagree": 0}}, "DD-r²SCAN against HSE06": {"on_each_member's_sign": {"agree": 2, "disagree": 0}, "on_each_pair's_order": {"agree": 1, "disagree": 0}, "mean_difference": -0.15, "mean_absolute_difference_as_percent_of_the_mean_size": 2.9, "mean_absolute_difference_in_changes_between_members_as_percent_of_their_mean_size": 8.3}, "r²SCAN against HSE06": {"on_each_member's_sign": {"agree": 2, "disagree": 0}, "on_each_pair's_order": {"agree": 1, "disagree": 0}, "mean_difference": -0.15, "mean_absolute_difference_as_percent_of_the_mean_size": 2.9, "mean_absolute_difference_in_changes_between_members_as_percent_of_their_mean_size": 8.3}}}]}